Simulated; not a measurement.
{"property": "nucleation of a metal on a surface: a small cluster, flat against heaped", "metal": "Ir", "atoms": 4, "substrate": "bare α-MoO₃(010)", "series": ["Ir clusters on bare α-MoO₃(010), by the number of atoms", "Clusters of 4 atoms on bare α-MoO₃(010), by the metal", "Clusters of 4 Ir atoms, by the substrate"], "slab": "The slab was cut from the bulk crystal, with one double layer of octahedra, of which the lower Mo and two in three of their O are held. Its cell has 72 atoms. The face's indices are those of the setting Pbnm. The slab is one sheet. A metal can give electrons to this oxide's low empty band. Its energies would then depend more on the cell, the k-mesh and any self-trapping, which weren't tested here.", "method": "Plane-wave PAW DFT, with a dipole correction, a 2×2 k-mesh shifted off Γ and 0.03 eV of Gaussian smearing, from which the energies are extrapolated to none. r²SCAN+rVV10 (cutoff 570 eV) chose the structures. PBEsol (510 eV) and rev-vdW-DF2 (510 eV) relaxed those again wherever they give a value, with no wider search. All are on r²SCAN+rVV10's lattice. HSE06+D3(BJ) (510 eV) gives single points on r²SCAN+rVV10's structures. In the DFT code each final energy had a search for lower electronic states with collinear spins, which doesn't try every magnetic order. There is no spin–orbit, zero-point or thermal term, and no vibrations were calculated. The free atom is in each method's lowest state, which needn't be the real atom's.", "search": "The learned potentials PET-MAD-S v1.6.0 and PET-OMat-S v1.0.0 (with D3) and a third one relaxed 470 random, grown and altered starts, and any that split or came within 4.3 Å of its periodic image was dropped. r²SCAN+rVV10 at 450 eV on a 1×1 k-mesh shifted off Γ began to relax 22 of their low structures, and went on with 8, of which 4 had the full settings. A potential also chose some of the relaxations' steps, but every structure here ends on DFT's own forces (at most 0.06 eV/Å, or 0.08 in the other relaxed methods).", "definitions": "A cluster is heaped if an atom sits on top of others, or stands over 1.2 Å above one and clearly further from the slab, so an upright one counts. Any other is called flat, and can be tilted, puckered or even three-dimensional. Either may be a saddle. One under which a bond of the slab has parted counts apart, as reacted. Reactions, alloying and defects weren't searched for. But for their difference, the energies are of the lower of flat and heaped, and a positive binding is a gain.", "known_errors": "This method missed our own marks against measurements. In r²SCAN+rVV10, dimers' binding on metals had a median error of 47% (0.09 eV; always guessing the measured median gives 34%), too strong in 6 of 14, with the right sign in 10 of 11 changes over 0.1 eV. Lone atoms' binding, nearly all on metals, had a median error of 26% (0.53 eV; always guessing the measured median gives 15%), too strong in 21 of 26, with the right sign in 48 of 62 changes over 0.1 eV. Whether the flat cluster of six is the lower gave the observed wetting in 50 of 59 pairs, and wrongly said 'wets' in 9 and 'does not wet' in 0, while guessing that metals alone are wetted gets 50. No nitride, silica or passivated face was among these. A search of twice the effort from another seed, on 25 random pairs of this sort, ended over 0.1 eV lower for 8 of 129 structures and as much higher for 1 (by at most 1.2 eV, or 11% of that one's binding against free atoms). It found 6 forms that the first hadn't, and missed 3. With a denser mesh (and a metal one layer thicker) or a wider sheet, the binding per atom of 12 clusters of four against free atoms moved by at most 0.09 eV (2%). Heaped less flat moved by at most 0.11 eV (10% of its mean size), but for one case whose new search missed the lowest heap, by 2.0 eV.", "doubts": ["Some of these results are doubtful; see the notes after them."], "energies_eV": {"heaped less flat, for the whole cluster (positive if flat is lower)": {"r²SCAN+rVV10": 0.01, "PBEsol": 0.27, "rev-vdW-DF2": 0.38, "HSE06+D3(BJ)": 0.04}, "binding per atom, against lone adatoms": {"r²SCAN+rVV10": 0.49, "PBEsol": 0.63, "rev-vdW-DF2": 0.58, "HSE06+D3(BJ)": 0.3}, "binding of the last atom, against a lone adatom": {"r²SCAN+rVV10": 0.7, "PBEsol": 0.99, "rev-vdW-DF2": 0.88}, "energy per atom over the bulk metal": {"r²SCAN+rVV10": 2.79, "PBEsol": 2.66, "rev-vdW-DF2": 2.59}, "binding per atom, against free atoms": {"r²SCAN+rVV10": 4.79, "PBEsol": 5.72, "rev-vdW-DF2": 5.12, "HSE06+D3(BJ)": 4.18}, "binding against two clusters, of 2 and 2 atoms": {"r²SCAN+rVV10": 0.74, "PBEsol": 0.79, "rev-vdW-DF2": 0.86, "HSE06+D3(BJ)": 0.82}}, "agreement_on_the_sign": {"heaped less flat, for the whole cluster (positive if flat is lower)": "too close to tell, as a value is within 0.05 eV of zero", "binding per atom, against lone adatoms": "all 4 methods agree"}, "reacted_over_the_lowest_intact_in_r²SCAN+rVV10_eV": -0.5, "structures_in_r²SCAN+rVV10": {"surface_cell_ang": [[11.04, 0.0], [0.0, 11.71]], "flat": {"shape": "planar", "raised_atoms": 0, "distances_between_neighbours_ang": [2.42, 2.46, 2.62, 2.66], "each_atom's_nearest_in_the_slab_ang": ["O 1.98, O 2.01", "O 1.92, O 1.98", "O 2.00", "O 1.95, O 1.98"], "heights_over_the_clean_slab's_highest_atom_but_H_ang": [0.23, 0.21, 0.29, 0.29], "largest_move_of_a_slab_atom_but_H_ang": 0.7, "bader_charge_e": 1.66, "atoms'_Hirshfeld_moments_muB": [0.0, 0.0, 0.0, 0.0], "moment_of_the_cell_muB": 0.0, "highest_filled_and_lowest_empty_level_on_the_mesh_from_the_vacuum_eV": [-5.99, -5.5], "binding_within_the_cluster_lifted_off_and_frozen_eV": 10.86, "binding_of_that_frozen_cluster_to_the_slab_eV": 8.31, "distance_to_its_periodic_image_ang": 7.8, "atoms_from_its_middle_ang": ["Ir 1.34 -0.75 -0.02", "Ir 1.40 1.91 -0.04", "Ir -0.79 0.48 0.03", "Ir -1.95 -1.65 0.03"], "nearest_slab_atoms_ang": ["O 3.32 2.00 -0.10", "O -3.90 -1.60 0.06", "O -0.49 2.46 0.04", "O -0.05 -2.19 -0.13", "O 3.23 -1.34 -0.02", "Mo -0.42 -1.34 -1.99", "Mo 3.17 2.38 -1.91", "Mo -0.35 2.35 -1.95", "Mo 3.15 -1.42 -1.82", "O 1.43 2.19 -2.71", "O -0.34 0.30 -2.64", "O -2.25 -1.66 -2.67", "Mo -4.00 -1.45 -1.77", "O 1.40 -1.83 -2.56", "O 3.30 0.27 -2.25", "O -2.24 2.16 -2.41", "O -0.49 -3.63 -2.21"]}, "heaped": {"shape": "three-dimensional", "raised_atoms": 3, "distances_between_neighbours_ang": [2.4, 2.47, 2.47, 2.49, 2.49, 2.5], "each_atom's_nearest_in_the_slab_ang": ["O 2.11, O 2.11", "O 2.05, O 2.08, O 2.08", "O 1.97", "O 1.97"], "heights_over_the_clean_slab's_highest_atom_but_H_ang": [1.08, -0.74, 1.34, 1.34], "largest_move_of_a_slab_atom_but_H_ang": 0.68, "bader_charge_e": 1.87, "atoms'_Hirshfeld_moments_muB": [0.4, 0.0, 0.7, 0.7], "moment_of_the_cell_muB": 2.0, "highest_filled_and_lowest_empty_level_on_the_mesh_from_the_vacuum_eV": [-5.74, -5.27], "binding_within_the_cluster_lifted_off_and_frozen_eV": 11.99, "binding_of_that_frozen_cluster_to_the_slab_eV": 7.16, "distance_to_its_periodic_image_ang": 8.5, "atoms_from_its_middle_ang": ["Ir 0.00 -1.45 0.32", "Ir 0.00 0.12 -1.50", "Ir -1.25 0.66 0.59", "Ir 1.25 0.66 0.59"], "nearest_slab_atoms_ang": ["O -2.51 1.49 -0.68", "O 2.51 1.49 -0.68", "O 0.00 1.47 -3.05", "O 1.66 -0.57 -2.54", "O -1.66 -0.57 -2.55", "O -1.45 -2.58 -0.71", "O 1.46 -2.58 -0.71", "Mo 1.94 1.58 -2.39", "Mo -1.94 1.59 -2.39", "O 0.00 -2.64 -3.04", "Mo -1.81 -2.56 -2.42", "Mo 1.81 -2.57 -2.42"]}, "reacted": {"shape": "planar", "distances_between_neighbours_ang": [2.36, 2.41, 2.42, 2.43, 3.32], "each_atom's_nearest_in_the_slab_ang": ["O 1.92", "O 1.88, O 1.94", "O 2.00", "O 1.90, O 1.93"], "heights_over_the_clean_slab's_highest_atom_but_H_ang": [0.36, 1.16, 0.43, 1.13], "slab_bonds_parted": {"Mo–O": 1}, "largest_move_of_a_slab_atom_but_H_ang": 3.0, "bader_charge_e": 2.0, "atoms'_Hirshfeld_moments_muB": [0.0, 0.0, 0.0, 0.0], "moment_of_the_cell_muB": 0.0, "highest_filled_and_lowest_empty_level_on_the_mesh_from_the_vacuum_eV": [-5.81, -5.63], "distance_to_its_periodic_image_ang": 7.7, "atoms_from_its_middle_ang": ["Ir -1.71 0.04 -0.41", "Ir -0.14 -1.61 0.39", "Ir 0.15 1.61 -0.34", "Ir 1.69 -0.04 0.36"], "nearest_slab_atoms_ang": ["O 0.78 -0.83 1.83", "O -3.62 0.14 -0.46", "O 3.32 0.27 -0.63", "O -0.52 -3.15 -0.73", "O -0.17 3.49 -0.92", "Mo -0.17 0.59 -2.52", "Mo -3.65 0.10 -2.31", "O -1.94 0.21 -3.21", "O -0.24 2.21 -3.11", "O -0.21 -1.67 -2.81", "O 1.60 0.18 -2.99", "Mo 3.55 0.40 -2.42", "Mo -0.25 -3.36 -2.50"]}}, "states_in_HSE06+D3(BJ)": {"flat": {"moment_of_the_cell_muB": 0.0, "highest_filled_and_lowest_empty_level_on_the_mesh_from_the_vacuum_eV": [-6.23, -5.26]}, "heaped": {"moment_of_the_cell_muB": 2.0, "highest_filled_and_lowest_empty_level_on_the_mesh_from_the_vacuum_eV": [-6.12, -5.02]}, "clean slab": {"band_edges_from_the_vacuum_on_a_2x2_mesh_through_Gamma_eV": [-9.62, -6.35]}, "D3's_part_of_heaped_less_flat_which_can_jump_with_coordination_eV": 0.43}, "lone_adatom": {"binding_against_the_free_atom_eV": {"r²SCAN+rVV10": 4.3, "PBEsol": 5.09, "rev-vdW-DF2": 4.54, "HSE06+D3(BJ)": 3.88}, "in_r²SCAN+rVV10": {"each_atom's_nearest_in_the_slab_ang": ["O 1.91, O 1.91"], "heights_over_the_clean_slab's_highest_atom_but_H_ang": [0.17], "largest_move_of_a_slab_atom_but_H_ang": 0.28, "bader_charge_e": 0.61, "atoms'_Hirshfeld_moments_muB": [0.7], "moment_of_the_cell_muB": 1.0, "highest_filled_and_lowest_empty_level_on_the_mesh_from_the_vacuum_eV": [-7.14, -6.15]}}, "free_atom's_unpaired_electrons": {"r²SCAN+rVV10": 3.0, "PBEsol": 3.0, "rev-vdW-DF2": 3.0, "HSE06+D3(BJ)": 3.0}, "bulk_metal_cohesive_energy_eV": {"r²SCAN+rVV10": 7.58, "PBEsol": 8.38, "rev-vdW-DF2": 7.71}, "clean_slab_in_r²SCAN+rVV10": {"band_edges_from_the_vacuum_on_a_2x2_mesh_through_Gamma_eV": [-8.91, -6.58]}, "other_runs": "Those of the lone adatom, the clean slab and the other references are in this pair's record of two atoms, and each smaller cluster's in its own.", "notes_on_the_results": {"doubts": ["An atom of the heaped cluster lies 0.7 Å below the slab's highest atom but H, and so in the surface or a hollow of it.", "With 4 Ir a reacted structure lies lower in r²SCAN+rVV10, so the intact ones that the energies use are only metastable.", "The program questioned the state or energy of the lone adatom in HSE06+D3(BJ) (dispersion_reference_change), the flat cluster in HSE06+D3(BJ) (dispersion_reference_change), the heaped cluster in HSE06+D3(BJ) (dispersion_reference_change) and the clean slab in HSE06+D3(BJ) (dispersion_reference_change)."]}, "run_times": ["relaxations with a learned potential, and not DFT, 5 runs (76 atoms): 2 to 23 s each on one shared H100.", "search for a cluster's structures on the learned potential PET-MAD-S v1.6.0 (76 atoms): 696 s on 8 vCPUs (AMD EPYC).", "search for a cluster's structures on the learned potential PET-OMat-S v1.0.0 (76 atoms): 750 s on 8 vCPUs (AMD EPYC).", "r²SCAN+rVV10 points of a first look at a cluster, in the DFT code, 8 runs (76 atoms): 156 to 757 s each on 8 vCPUs (AMD EPYC, AMD EPYC 9755, Intel Xeon).", "r²SCAN+rVV10 points of a first look at a cluster (first steps chosen on PET-MAD-S v1.6.0, corrected to them), in the DFT code, 6 runs (76 atoms): 248 to 397 s each on 8 vCPUs (AMD EPYC, AMD EPYC 9755, Intel Xeon).", "r²SCAN+rVV10 points of a first look at a cluster (first steps chosen on PET-OMat-S v1.0.0, corrected to them), in the DFT code, 8 runs (76 atoms): 302 to 673 s each on 8 vCPUs (AMD EPYC, AMD EPYC 9755, Intel Xeon).", "r²SCAN+rVV10 points that relax a cluster (first steps chosen on PET-OMat-S v1.0.0, corrected to them), in the DFT code, 4 runs (76 atoms): 1,049 to 1,780 s each on 8 vCPUs (AMD EPYC 9755, Intel Xeon).", "r²SCAN+rVV10 points that relax a cluster (first steps chosen on PET-MAD-S v1.6.0, corrected to them), in the DFT code, 2 runs (76 atoms): 594 to 1,643 s each on 8 vCPUs (Intel Xeon).", "r²SCAN+rVV10 points that relax a cluster, in the DFT code, 2 runs (76 atoms): 377 to 613 s each on 8 vCPUs (AMD EPYC 9755, Intel Xeon).", "r²SCAN+rVV10 points that relax a cluster, with the search for lower states, in the DFT code, 2 runs (76 atoms): 695 to 1,160 s each on 16 vCPUs (Intel Xeon 6975P-C).", "r²SCAN+rVV10 points that relax a cluster, with the search for lower states (first steps chosen on PET-OMat-S v1.0.0, corrected to them), in the DFT code (76 atoms): 1,363 s on 16 vCPUs (Intel Xeon).", "r²SCAN+rVV10 points that relax a cluster, with the search for lower states (first steps chosen on PET-MAD-S v1.6.0, corrected to them), in the DFT code (76 atoms): 1,301 s on 16 vCPUs (Intel Xeon).", "PBEsol points that relax a cluster, with the search for lower states, in the DFT code, 2 runs (76 atoms): 222 to 643 s each on 16 vCPUs (AMD EPYC).", "rev-vdW-DF2 points that relax a cluster, with the search for lower states, in the DFT code, 2 runs (76 atoms): 328 to 359 s each on 16 vCPUs (AMD EPYC, Intel Xeon 6975P-C).", "HSE06+D3(BJ) single point of a cluster on its slab, with the search for lower states, in the DFT code, 2 runs (76 atoms): 4,061 to 6,112 s each on 32 vCPUs (Intel Xeon).", "r²SCAN+rVV10 single points of a cluster lifted off its slab, with the search for lower states, in the DFT code, 2 runs (4 atoms): 287 to 1,090 s each on 8 vCPUs (AMD EPYC, AMD EPYC 9755)."]}